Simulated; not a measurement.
{"formula": "Ra2PbThO6", "space_group": "R-3", "property": "orbital make-up of the electronic states", "method": {"name": "r²SCAN, with Löwdin's projections of the states", "program": "our DFT code", "known_error": "In our tests on 61 crystals, our DFT code and VASP agreed within 0.05 eV on a centre and 1 point on a share nine times in ten, but another choice of orbitals often changes a share by 10 to 60% of itself, and typically moves a centre by 0.1 eV, or by 0.3 for an early metal's d and 0.7 for a metal's p."}, "notes": ["Our DFT code projects the states on free atoms' orbitals, made orthogonal by Löwdin's method, and our own script averages over energy, so counts and shares are approximate.", "A shell's centre is the mean energy of the middle 80% of its filled states, over all its element's atoms, and its marks are the means around their 10% and 90% points. Its count includes its share of the bonds, so a formally empty shell has one too.", "What a shell has below the lowest energy that is counted, as in the 2s bands of N, O and F, is left out, so its count can be short.", "Energies are from the valence-band top, and states are counted down to −12 eV, or −17 for Pb 6s. A shell may have gaps between its marks, so its centre is a mean and needn't be a level. Weight in a distant band can pull a mark far out, and the centre too.", "The shares of the highest filled and the lowest empty state are means over any states that are degenerate with them. Those within 0.3 eV can differ, since a flatter band nearby can outweigh that state.", "In reality the 5f states of Th are much changed by spin–orbit coupling and by correlation, which are left out, so their figures are only a rough guide.", "The rest of the states lies in shells that aren't named, such as most elements' outer s, or in no orbital, as between the atoms. Most metals' empty p shells aren't projected on, so their neighbours' counts and shares take in part of that weight.", "The empty d shell of Ra is projected on for the shares, and not for the counts.", "The d shells of Ra and Th are wide enough to take in part of the neighbours' states, so their weight in the filled states can be too high.", "The f shell of Th is empty in the free atom, so its count is mixed in from other states, and its weight in the filled states depends much on the projection.", "r²SCAN puts the empty f levels of Th too low, so their share of the lowest empty states can be too high.", "These states are calculated without spin–orbit coupling, which would split Pb 6p, Th 5f and Th 6d.", "The remaining notes are on the crystal's structure and ground state.", "Nearly all the compounds of Ra from which the hull is built are copies of like elements' compounds, so a missing competing phase is likelier than usual.", "The gap in r²SCAN is typically 20 to 30% too narrow, by our tests.", "With spin–orbit coupling a gap in r²SCAN is usually too narrow, so it needn't be nearer the real one than the gap without."], "structure": {"cell": {"a": 6.302, "c": 15.339}, "sites": [["Ra", "6c", 0, 0, 0.2494], ["Pb", "3a", 0, 0, 0], ["Th", "3b", 0, 0, 0.5], ["O", "18f", 0.008, 0.4641, 0.7485]], "relaxed_in": "r²SCAN", "starting_structure": "a guess, made by putting other elements into another crystal's structure, with its cell estimated from like compounds, by learned potentials and a fit to DFT's volumes"}, "values": {"filled_shells": {"Pb 6s": {"electrons_per_atom": 1.0, "centre_eV": -6.53, "lower_mark_eV": -9.0, "upper_mark_eV": -5.7}, "Pb 6p": {"electrons_per_atom": 1.0, "centre_eV": -3.09, "lower_mark_eV": -4.7, "upper_mark_eV": -1.8}, "Th 6d": {"electrons_per_atom": 1.6, "centre_eV": -2.45, "lower_mark_eV": -6.3, "upper_mark_eV": -1.5}, "Th 5f": {"electrons_per_atom": 0.8, "centre_eV": -1.42, "lower_mark_eV": -3.2, "upper_mark_eV": -0.6}, "O 2p": {"electrons_per_atom": 5.0, "centre_eV": -1.57, "lower_mark_eV": -3.5, "upper_mark_eV": -0.5}}, "shares_within_0.3_eV_of_the_valence_band_top_percent": {"O 2p": 86, "Th 5f": 3, "Ra 6d": 1, "the rest": 10}, "shares_within_0.3_eV_of_the_conduction_band_bottom_percent": {"O 2p": 36, "Pb 6s": 36, "Th 6d": 9, "Th 5f": 3, "the rest": 16}, "shares_of_the_highest_filled_state_percent": {"O 2p": 85, "Th 5f": 4, "Ra 6d": 1, "the rest": 10}, "shares_of_the_lowest_empty_state_percent": {"Pb 6s": 40, "O 2p": 35, "Th 6d": 14, "the rest": 12}}, "ground_state": {"method": "r²SCAN", "program": "our DFT code", "energy_above_hull_meV_per_atom": 8, "magnetic_order": "none"}, "run_times": {"this_property": ["Our DFT code, r²SCAN single point with density of states, 2 runs (10 atoms, 5×5×5 k-mesh, 11×11×11 k-mesh for the density of states): 24 to 30 s each on 16 vCPUs (Intel Xeon).", "Of these, the runs added for the analysis of the shells (methods run: r²SCAN) used 8.0 vCPU-minutes.", "Of these, the runs added for the analysis of the band edges (methods run: r²SCAN) used 6.4 vCPU-minutes.", "A calculation may also rest on runs that weren't added for it."]}}